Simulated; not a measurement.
{"material": "Pc Ag₂ZnSiS₄(010) on I4/mmm Bi₂O₂Te(101)", "family": "junctions of semiconductors and insulators", "design": {"substrate": "Bi2O2Te", "film": "Ag2ZnSiS4", "fit": 1}, "method": "One abrupt interface between two stoichiometric slabs in vacuum, at 0 K, with the film strained to the substrate. Indices are on the axes of each space group's standard setting. Each crystal was relaxed beforehand in r²SCAN+rVV10 in VASP. The learned potential PET-MAD ranked its faces and endings, and with D3 chose the arrangement, and but for magnetic metals and some other magnets set the film's thinning and inner displacements and each slab's far face, which DFT holds as they are. r²SCAN+rVV10 in our DFT code (PAW, 480 eV, dipole correction) relaxed up to 6 Å on each side of the interface, and the same atoms of each slab alone, for up to three pairs of endings. The values are those of the pair with the highest work of separation less the cost of its two cuts, which is the potential's less what the bare slabs gain in DFT. Band edges are those of the unstrained bulk crystals in HSE06, plus any spin–orbit shift, lined up by the atoms' potentials in each slab's middle, and followed to the interface along any field there. The spin–orbit shifts of Bi₂O₂Te are HSE06's own, on that build. They're how far the whole zone's edges move, against the mean potential, when the coupling is turned on. The spin–orbit shifts of Ag₂ZnSiS₄ are from r²SCAN in VASP.", "check_against_measurements": {"summary": "The valence offsets were compared with published measurements on 103 pairs, whatever face was measured, and the conduction offsets on 40, many of them derived from measured gaps. They were 0.91 and 0.93 eV off (root mean square). Half of the valence offsets were within 0.38 eV, but 19 missed by over 1 eV, and the worst by 3.9 eV. Sorted afterwards, those with a face that is said to be made neutral by a partly filled plane, or with a warning of a field, did no better than predicting no change, and those with a gap of over 6 eV were about 1.2 eV off. The work and the dipole are unchecked. About a fifth of the library was added after this comparison: most of its magnets, ordered alloys and semimetals, every crystal of over 24 atoms, and those with Pr, Nd or a noble gas.", "properties": {"valence offset": {"bar": "missed, with a mean error in a change of 0.92 eV, against a bar of 0.35 and 1.76 for predicting no change", "least_change_taken_as_resolved": "0.95 eV"}, "conduction offset": {"bar": "missed, with a mean error in a change of 0.70 eV, against a bar of 0.35 and 1.42 for predicting no change", "least_change_taken_as_resolved": "0.95 eV"}}}, "known_limit": "Our DFT code often warns that a k-mesh, which is shifted off Γ, lacks the crystal's symmetry. For 107 bulk crystals with that warning, the HSE06 gaps were within 0.1 eV of VASP's. Its effect on the slabs is untested.", "warnings": ["Nothing tests how far the two crystals would react in time, or whether this interface could be grown. Other faces, endings or oxygen contents can give very different values."], "caution": "Some of these results are doubtful; see the notes after them.", "substrate": {"formula": "Bi2O2Te", "space_group": "I4/mmm", "lattice_lengths_A": [3.98, 3.98, 12.696], "face": "(101)", "cells_in_the_ending": 1, "outer_planes_before_relaxing": "Bi, O at 0.4 Å, Te at 1.3 Å, O at 2.3 Å", "on_the_relaxed_bare_face": "each element's outermost atom lies at a depth of 0.0 Å for Bi, 0.2 Å for O and 0.9 Å for Te", "hse06_gap_eV": 0.1, "r2scan_rvv10_gap_without_spin_orbit_coupling_eV": 0.18, "spin_orbit_coupling_included": true, "bare_ionisation_energy_eV": 4.17, "bare_electron_affinity_eV": 4.08}, "film": {"formula": "Ag2ZnSiS4", "space_group": "Pc", "lattice_lengths_A": [6.402, 6.529, 10.095], "face": "(010)", "cells_in_the_ending": 1, "outer_planes_before_relaxing": "AgZnS₂, SiS at 1.0 Å, AgS at 1.3 Å", "on_the_relaxed_bare_face": "each element's outermost atom lies at a depth of 0.0 Å for S, 0.7 Å for Ag, 0.9 Å for Zn and 1.0 Å for Si", "note": "The lattice lengths are the unstrained crystal's, and the bare levels the strained film's.", "hse06_gap_eV": 2.98, "r2scan_rvv10_gap_without_spin_orbit_coupling_eV": 2.24, "spin_orbit_coupling_included": true, "bare_ionisation_energy_eV": 6.64, "bare_electron_affinity_eV": 3.66}, "fit": "2 cells of Ag₂ZnSiS₄(010) on 4 of Bi₂O₂Te(101), with [101] along [010], in 105.9 Å² and 216 atoms; the film is strained by +4.0% and +1.2% in the plane and −2.7% along its normal", "values": {"valence_offset_eV": -0.95, "conduction_offset_eV": 1.94, "work_of_separation_J_per_m2": 0.53, "shortest_distance_across_A": 2.52, "interface_dipole_eV": 1.5, "alignment": "straddling (type I), with the lower conduction edge in Bi₂O₂Te and the higher valence edge in Bi₂O₂Te"}, "standard_errors": {}, "definitions": {"valence_offset_eV": "The film's valence edge less the substrate's.", "conduction_offset_eV": "The film's conduction edge less the substrate's.", "work_of_separation_J_per_m2": "The energy to part the interface into two relaxed slabs, with the film still strained.", "shortest_distance_across_A": "The shortest distance between an atom of the substrate and one of the film.", "interface_dipole_eV": "How far joining raises the film's levels against the substrate's, from where a common vacuum level puts them."}, "search": ["the learned potential PET-MAD, with D3's dispersion, relaxed 32 placings, and has a work of separation of 0.55 J/m² for this one", "Bi₂O₂Te ends, before relaxing and in one cell of its face, in Bi, O at 0.4 Å, Te at 1.3 Å, O at 2.3 Å", "Ag₂ZnSiS₄ ends, before relaxing and in one cell of its face, in AgZnS₂, SiS at 1.0 Å, AgS at 1.3 Å"], "other_endings": [], "bonding": "shortest distance across 2.52 Å (Ag–O, the film's atom first); contacts within 1.17 times their covalent radii and 0.7 Å of both atoms' shortest: Zn–Te 0.9 per nm² at 2.69 Å, S–Bi 0.9 per nm² at 2.81 Å, Ag–Te 2.8 per nm² at 2.82–2.89 Å", "structure": {"cell_A": [[-7.959, 0.0, 0.0], [0.0, -13.305, 0.0], [0.0, 0.0, 53.76]], "symbols": "Bi O Te O Bi Bi O Te O Bi Bi O Te O Bi Bi O Te O Bi Bi O Te O Bi Bi O Te O Bi Bi O Te O Bi Bi O Te O Bi Bi O Te O Bi Bi O Te O Bi Bi O Te O Bi Bi O Te O Bi Bi O Te O Bi Bi O Te O Bi Bi O Te O Bi Bi O Te O Bi Bi O Te O Bi Bi O Te O Bi Bi O Te O Bi Bi O Te O Bi Bi O Te O Bi Bi O Te O Bi Bi O Te O Bi Bi O Te O Bi S Ag S Zn S Si Ag S S Ag Si S Zn S Ag S S Ag S Zn S Si Ag S S Ag Si S Zn S Ag S S Ag S Zn S Si Ag S S Ag Si S Zn S Ag S S Ag S Zn S Si Ag S S Ag Si S Zn S Ag S S Ag S Zn S Si Ag S S Ag Si S Zn S Ag S S Ag S Zn S Si Ag S S Ag Si S Zn S Ag S", "substrate_atoms": 120, "positions_from_the_learned_potential_A": [[-5.98, -5.15, 6.73], [-3.98, -4.01, 6.99], [-5.97, -0.72, 7.66], [-5.97, -4.39, 8.78], [-3.98, -3.24, 9.01], [-5.97, -6.18, 10.33], [-3.98, -4.95, 10.63], [-5.97, -1.89, 11.57], [-5.97, -5.52, 12.52], [-3.98, -4.34, 12.88], [-3.98, -0.63, 14.05], [-3.98, -6.11, 14.42], [-5.97, -3.08, 15.37], [-3.98, -0.05, 16.31], [-3.98, -5.53, 16.68], [-3.98, -1.82, 17.85], [-5.97, -0.65, 18.21], [-5.97, -4.27, 19.16], [-3.98, -1.24, 20.11], [-5.97, -0.07, 20.48], [-3.98, -3.01, 21.64], [-5.97, -1.84, 22.01], [-5.97, -5.46, 22.97], [-3.96, -2.42, 23.92], [-5.94, -1.21, 24.27], [-3.97, -4.13, 25.56], [-5.93, -3.0, 25.76], [-5.93, -6.67, 26.93], [-3.95, -3.36, 27.6], [-5.93, -2.31, 27.95], [-2.0, -5.15, 6.73], [-0.0, -4.01, 6.99], [-1.99, -0.72, 7.66], [-1.99, -4.39, 8.78], [-0.0, -3.24, 9.01], [-1.99, -6.18, 10.33], [-7.96, -4.95, 10.63], [-1.99, -1.89, 11.57], [-1.99, -5.52, 12.52], [-7.96, -4.34, 12.88], [-0.0, -0.63, 14.05], [-0.0, -6.11, 14.42], [-1.99, -3.08, 15.37], [0.0, -0.05, 16.31], [-7.96, -5.53, 16.68], [-0.0, -1.82, 17.85], [-1.99, -0.65, 18.21], [-1.99, -4.27, 19.16], [0.0, -1.24, 20.11], [-1.99, -0.07, 20.48], [-0.0, -3.01, 21.64], [-1.99, -1.84, 22.01], [-1.99, -5.46, 23.0], [-7.96, -2.42, 23.93], [-1.98, -1.23, 24.22], [-7.93, -4.11, 25.52], [-1.98, -2.97, 25.79], [-1.97, -6.59, 27.33], [-7.92, -3.31, 27.53], [-1.94, -2.28, 27.91], [-3.99, -11.81, 6.73], [-1.99, -10.66, 6.99], [-3.98, -7.37, 7.66], [-3.98, -11.05, 8.78], [-1.99, -9.89, 9.01], [-3.98, -12.83, 10.33], [-1.99, -11.61, 10.63], [-3.98, -8.54, 11.57], [-3.98, -12.17, 12.52], [-1.99, -11.0, 12.88], [-1.99, -7.28, 14.05], [-1.99, -12.76, 14.42], [-3.98, -9.73, 15.37], [-1.99, -6.71, 16.31], [-1.99, -12.19, 16.68], [-1.99, -8.47, 17.85], [-3.98, -7.3, 18.21], [-3.98, -10.92, 19.16], [-1.99, -7.9, 20.11], [-3.98, -6.72, 20.48], [-1.99, -9.66, 21.64], [-3.98, -8.49, 22.01], [-3.99, -12.15, 22.89], [-2.0, -9.01, 23.85], [-3.99, -7.86, 24.18], [-2.02, -10.88, 25.44], [-4.0, -9.62, 25.65], [-3.96, -13.19, 26.85], [-2.04, -10.04, 27.39], [-4.06, -9.01, 27.8], [-0.01, -11.81, 6.73], [-5.97, -10.66, 6.99], [-7.96, -7.37, 7.66], [-0.0, -11.05, 8.78], [-5.97, -9.89, 9.01], [-0.0, -12.83, 10.33], [-5.97, -11.61, 10.63], [0.0, -8.54, 11.57], [0.0, -12.17, 12.52], [-5.97, -11.0, 12.88], [-5.97, -7.28, 14.05], [-5.97, -12.76, 14.42], [0.0, -9.73, 15.37], [-5.97, -6.71, 16.31], [-5.97, -12.19, 16.68], [-5.97, -8.47, 17.85], [0.0, -7.3, 18.21], [0.0, -10.92, 19.16], [-5.97, -7.9, 20.11], [-7.96, -6.72, 20.48], [-5.97, -9.66, 21.64], [0.0, -8.49, 22.01], [-0.01, -12.15, 22.88], [-5.98, -9.01, 23.85], [-0.02, -7.87, 24.18], [-5.98, -10.83, 25.34], [-0.02, -9.64, 25.63], [-0.07, -13.19, 26.8], [-5.99, -10.11, 27.35], [-0.07, -9.02, 27.76], [-1.91, -7.08, 47.03], [-1.78, -9.44, 46.36], [-5.44, -7.42, 46.86], [-5.52, -9.58, 46.18], [-3.76, -4.38, 46.27], [-3.66, -6.56, 46.03], [-7.65, -6.5, 45.81], [-7.55, -3.88, 45.68], [-3.67, -7.17, 43.94], [-3.63, -3.1, 43.96], [-7.71, -3.22, 43.65], [-7.82, -7.74, 43.5], [-1.75, -6.53, 42.83], [-1.5, -4.15, 42.83], [-5.8, -6.36, 42.79], [-5.88, -3.84, 42.71], [-1.9, -7.17, 40.58], [-1.77, -9.71, 40.49], [-5.46, -7.46, 40.46], [-5.7, -9.83, 40.47], [-3.83, -4.4, 39.76], [-3.71, -6.54, 39.63], [-7.6, -6.45, 39.41], [-7.59, -3.88, 39.34], [-3.61, -7.21, 37.6], [-3.63, -3.12, 37.53], [-7.69, -3.21, 37.31], [-7.8, -7.72, 37.18], [-1.72, -6.5, 36.47], [-1.48, -4.13, 36.48], [-5.74, -6.38, 36.45], [-5.88, -3.84, 36.35], [-1.93, -7.1, 34.18], [-1.9, -9.58, 34.21], [-5.47, -7.44, 34.04], [-5.69, -9.8, 34.14], [-3.88, -4.37, 33.39], [-3.74, -6.5, 33.19], [-7.61, -6.36, 33.05], [-7.7, -3.8, 33.13], [-3.62, -7.13, 31.12], [-3.69, -2.94, 31.23], [-7.71, -3.22, 31.09], [-7.79, -7.71, 30.85], [-1.68, -6.43, 30.0], [-1.54, -4.07, 30.28], [-5.76, -6.52, 29.75], [-5.92, -3.95, 30.2], [-1.91, -0.43, 47.03], [-1.78, -2.78, 46.36], [-5.44, -0.77, 46.86], [-5.52, -2.93, 46.18], [-3.76, -11.03, 46.27], [-3.66, -13.21, 46.03], [-7.65, -13.15, 45.81], [-7.55, -10.54, 45.68], [-3.67, -0.52, 43.94], [-3.63, -9.76, 43.96], [-7.71, -9.87, 43.65], [-7.82, -1.08, 43.5], [-1.75, -13.18, 42.83], [-1.5, -10.8, 42.83], [-5.8, -13.01, 42.79], [-5.88, -10.49, 42.71], [-1.9, -0.52, 40.58], [-1.77, -3.05, 40.49], [-5.46, -0.81, 40.46], [-5.7, -3.17, 40.47], [-3.83, -11.05, 39.76], [-3.71, -13.19, 39.63], [-7.6, -13.1, 39.41], [-7.59, -10.53, 39.34], [-3.61, -0.55, 37.6], [-3.63, -9.77, 37.53], [-7.69, -9.86, 37.31], [-7.8, -1.07, 37.18], [-1.72, -13.15, 36.47], [-1.48, -10.79, 36.48], [-5.74, -13.03, 36.45], [-5.88, -10.49, 36.35], [-1.9, -0.48, 34.18], [-1.94, -2.98, 34.21], [-5.46, -0.79, 34.07], [-5.73, -3.15, 34.14], [-3.83, -11.04, 33.48], [-3.73, -13.16, 33.22], [-7.58, -13.05, 33.0], [-7.68, -10.46, 33.2], [-3.61, -0.39, 31.15], [-3.38, -9.69, 31.27], [-7.57, -9.88, 31.16], [-7.6, -1.09, 30.7], [-1.46, -13.01, 30.81], [-1.31, -10.8, 30.22], [-6.07, -12.25, 28.6], [-5.75, -10.53, 30.39]], "relaxed_positions_A": [[-5.98, -5.15, 6.73], [-3.98, -4.01, 6.99], [-5.97, -0.72, 7.66], [-5.97, -4.39, 8.78], [-3.98, -3.24, 9.01], [-5.97, -6.18, 10.33], [-3.98, -4.95, 10.63], [-5.97, -1.89, 11.57], [-5.97, -5.52, 12.52], [-3.98, -4.34, 12.88], [-3.98, -0.63, 14.05], [-3.98, -6.11, 14.42], [-5.97, -3.08, 15.37], [-3.98, -0.05, 16.31], [-3.98, -5.53, 16.68], [-3.98, -1.82, 17.85], [-5.97, -0.65, 18.21], [-5.97, -4.27, 19.16], [-3.98, -1.24, 20.11], [-5.97, -0.07, 20.48], [-3.98, -3.01, 21.64], [-5.97, -1.84, 22.01], [-5.96, -5.47, 22.96], [-3.96, -2.42, 23.94], [-5.95, -1.2, 24.26], [-3.97, -4.11, 25.58], [-5.94, -3.0, 25.78], [-5.93, -6.68, 26.98], [-3.95, -3.34, 27.61], [-5.94, -2.3, 27.95], [-2.0, -5.15, 6.73], [-0.0, -4.01, 6.99], [-1.99, -0.72, 7.66], [-1.99, -4.39, 8.78], [-0.0, -3.24, 9.01], [-1.99, -6.18, 10.33], [-7.96, -4.95, 10.63], [-1.99, -1.89, 11.57], [-1.99, -5.52, 12.52], [-7.96, -4.34, 12.88], [0.0, -0.63, 14.05], [0.0, -6.11, 14.42], [-1.99, -3.08, 15.37], [0.0, -0.05, 16.31], [-7.96, -5.53, 16.68], [0.0, -1.82, 17.85], [-1.99, -0.65, 18.21], [-1.99, -4.27, 19.16], [0.0, -1.24, 20.11], [-1.99, -0.07, 20.48], [0.0, -3.01, 21.64], [-1.99, -1.84, 22.01], [-1.98, -5.47, 22.99], [-7.96, -2.42, 23.94], [-1.99, -1.21, 24.21], [-7.93, -4.1, 25.53], [-1.98, -2.96, 25.81], [-1.97, -6.6, 27.32], [-7.92, -3.3, 27.54], [-1.94, -2.25, 27.9], [-3.99, -11.81, 6.73], [-1.99, -10.66, 6.99], [-3.98, -7.37, 7.66], [-3.98, -11.05, 8.78], [-1.99, -9.89, 9.01], [-3.98, -12.83, 10.33], [-1.99, -11.61, 10.63], [-3.98, -8.54, 11.57], [-3.98, -12.17, 12.52], [-1.99, -11.0, 12.88], [-1.99, -7.28, 14.05], [-1.99, -12.76, 14.42], [-3.98, -9.73, 15.37], [-1.99, -6.71, 16.31], [-1.99, -12.19, 16.68], [-1.99, -8.47, 17.85], [-3.98, -7.3, 18.21], [-3.98, -10.92, 19.16], [-1.99, -7.9, 20.11], [-3.98, -6.72, 20.48], [-1.99, -9.66, 21.64], [-3.98, -8.49, 22.01], [-3.98, -12.16, 22.89], [-2.0, -9.0, 23.85], [-3.98, -7.85, 24.17], [-2.01, -10.86, 25.46], [-3.99, -9.62, 25.67], [-3.96, -13.19, 26.87], [-2.02, -10.03, 27.41], [-4.03, -9.02, 27.8], [-0.01, -11.81, 6.73], [-5.97, -10.66, 6.99], [-7.96, -7.37, 7.66], [-0.0, -11.05, 8.78], [-5.97, -9.89, 9.01], [-0.0, -12.83, 10.33], [-5.97, -11.61, 10.63], [0.0, -8.54, 11.57], [0.0, -12.17, 12.52], [-5.97, -11.0, 12.88], [-5.97, -7.28, 14.05], [-5.97, -12.76, 14.42], [0.0, -9.73, 15.37], [-5.97, -6.71, 16.31], [-5.97, -12.19, 16.68], [-5.97, -8.47, 17.85], [0.0, -7.3, 18.21], [0.0, -10.92, 19.16], [-5.97, -7.9, 20.11], [-7.96, -6.72, 20.48], [-5.97, -9.66, 21.64], [0.0, -8.49, 22.01], [-0.01, -12.16, 22.88], [-5.97, -9.0, 23.85], [-0.02, -7.86, 24.17], [-5.98, -10.8, 25.36], [-0.01, -9.63, 25.65], [-0.03, -13.21, 26.78], [-5.98, -10.09, 27.37], [-0.02, -9.01, 27.78], [-1.9, -7.07, 47.06], [-1.78, -9.43, 46.38], [-5.44, -7.42, 46.88], [-5.52, -9.57, 46.21], [-3.76, -4.37, 46.3], [-3.66, -6.55, 46.05], [-7.65, -6.49, 45.84], [-7.54, -3.88, 45.71], [-3.67, -7.16, 43.97], [-3.62, -3.09, 43.98], [-7.71, -3.21, 43.68], [-7.82, -7.73, 43.53], [-1.75, -6.52, 42.86], [-1.5, -4.14, 42.86], [-5.8, -6.35, 42.82], [-5.88, -3.83, 42.74], [-1.89, -7.16, 40.61], [-1.77, -9.7, 40.51], [-5.46, -7.45, 40.48], [-5.7, -9.82, 40.5], [-3.83, -4.39, 39.79], [-3.71, -6.53, 39.65], [-7.6, -6.44, 39.44], [-7.59, -3.87, 39.36], [-3.61, -7.2, 37.63], [-3.62, -3.11, 37.55], [-7.69, -3.2, 37.33], [-7.8, -7.72, 37.2], [-1.72, -6.49, 36.49], [-1.48, -4.12, 36.51], [-5.74, -6.37, 36.47], [-5.88, -3.83, 36.38], [-1.93, -7.11, 34.21], [-1.9, -9.58, 34.22], [-5.47, -7.42, 34.08], [-5.7, -9.79, 34.15], [-3.87, -4.37, 33.42], [-3.74, -6.5, 33.21], [-7.6, -6.37, 33.07], [-7.7, -3.82, 33.15], [-3.63, -7.14, 31.15], [-3.7, -2.96, 31.23], [-7.71, -3.24, 31.11], [-7.82, -7.72, 30.87], [-1.69, -6.43, 29.99], [-1.54, -4.07, 30.3], [-5.79, -6.5, 29.79], [-5.92, -3.95, 30.22], [-1.9, -0.42, 47.06], [-1.78, -2.77, 46.38], [-5.44, -0.76, 46.88], [-5.52, -2.92, 46.21], [-3.76, -11.02, 46.3], [-3.66, -13.21, 46.05], [-7.65, -13.15, 45.84], [-7.54, -10.53, 45.71], [-3.67, -0.51, 43.97], [-3.62, -9.75, 43.98], [-7.71, -9.86, 43.68], [-7.82, -1.08, 43.53], [-1.75, -13.18, 42.86], [-1.5, -10.8, 42.86], [-5.8, -13.0, 42.82], [-5.88, -10.48, 42.74], [-1.89, -0.51, 40.61], [-1.77, -3.04, 40.51], [-5.46, -0.8, 40.48], [-5.7, -3.17, 40.5], [-3.83, -11.04, 39.79], [-3.71, -13.18, 39.65], [-7.6, -13.09, 39.44], [-7.59, -10.52, 39.36], [-3.61, -0.54, 37.63], [-3.62, -9.77, 37.55], [-7.69, -9.86, 37.33], [-7.8, -1.06, 37.2], [-1.72, -13.14, 36.49], [-1.48, -10.78, 36.51], [-5.74, -13.02, 36.47], [-5.88, -10.49, 36.38], [-1.9, -0.48, 34.21], [-1.93, -2.98, 34.22], [-5.47, -0.78, 34.1], [-5.73, -3.15, 34.15], [-3.84, -11.03, 33.5], [-3.73, -13.16, 33.25], [-7.56, -13.05, 33.01], [-7.68, -10.48, 33.23], [-3.61, -0.42, 31.18], [-3.44, -9.7, 31.27], [-7.6, -9.89, 31.18], [-7.61, -1.1, 30.71], [-1.47, -13.01, 30.85], [-1.36, -10.8, 30.26], [-6.06, -12.28, 28.62], [-5.78, -10.54, 30.39]], "largest_force_eV_per_A": 0.05}, "notes_on_the_results": {"warnings": ["Spin–orbit coupling may close or invert Bi₂O₂Te's gap, so its edges may be out by a few tenths of an eV.", "The joined cell has rearranged, moving an atom of Ag in Ag₂ZnSiS₄ by 1.7 Å, and another search could end elsewhere.", "The crystals have begun to react or mix, and the values include that. These atoms have lost at least half of their shortest bonds to their own crystal, and are bonded to the other: 1 Ag of Ag₂ZnSiS₄ (from S to Te).", "The comparison with measurements had no search of the whole zone, and took every spin–orbit shift from r²SCAN, so it doesn't test how the edges of Bi₂O₂Te are found here."]}, "run_times": ["structure search with the learned potential PET-MAD and D3 (216 atoms): 388 s on 16 vCPUs (AMD EPYC).", "r²SCAN+rVV10 potentials and edges of a bulk crystal in our DFT code, 2 runs (5 to 16 atoms): 5 to 14 s each on 16 vCPUs (AMD EPYC, Intel Xeon).", "HSE06 band edges of a bulk crystal in our DFT code, 2 runs (5 to 16 atoms): 6 to 9 s each on 16 vCPUs (AMD EPYC).", "r²SCAN+rVV10 relaxation of a slab in our DFT code, 3 runs (96 to 216 atoms): 73 to 574 s each on 16 vCPUs (AMD EPYC, Intel Xeon).", "r²SCAN+rVV10 single point of a slab in our DFT code, 3 runs (96 to 216 atoms): 126 to 417 s each on 16 vCPUs (AMD EPYC, Intel Xeon).", "HSE06 band edges of Bi₂O₂Te, at listed points and over the zone, in our DFT code (5 atoms): 12 s on 16 vCPUs (AMD EPYC).", "HSE06 band edges of Bi₂O₂Te over the zone, without and with spin–orbit coupling, each started from r²SCAN, in our DFT code (5 atoms): 234 s on 16 vCPUs (Intel Xeon).", "HSE06 band edges of Ag₂ZnSiS₄, at listed points and over the zone, in our DFT code (16 atoms): 18 s on 16 vCPUs (AMD EPYC)."]}